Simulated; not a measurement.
{"material": "P2₁/c SrNb₂O₆(010) on F-43m GaSb(110)", "family": "junctions of semiconductors and insulators", "design": {"substrate": "GaSb", "film": "SrNb2O6", "fit": 1}, "method": "One abrupt interface between two stoichiometric slabs in vacuum, at 0 K, with the film strained to the substrate. Indices are on the axes of each space group's standard setting. Each crystal was relaxed beforehand in r²SCAN+rVV10 in VASP. The learned potential PET-MAD ranked its faces and endings, and with D3 chose the arrangement, and but for magnetic metals and some other magnets set the film's thinning and inner displacements and each slab's far face, which DFT holds as they are. r²SCAN+rVV10 in our DFT code (PAW, 480 eV, dipole correction) relaxed up to 6 Å on each side of the interface, and the same atoms of each slab alone, for up to three pairs of endings. The values are those of the pair with the highest work of separation less the cost of its two cuts, which is the potential's less what the bare slabs gain in DFT. Band edges are those of the unstrained bulk crystals in HSE06, plus any spin–orbit shift from r²SCAN in VASP, lined up by the atoms' potentials in each slab's middle, and followed to the interface along any field there.", "check_against_measurements": {"summary": "The valence offsets were compared with published measurements on 103 pairs, whatever face was measured, and the conduction offsets on 40, many of them derived from measured gaps. They were 0.91 and 0.93 eV off (root mean square). Half of the valence offsets were within 0.38 eV, but 19 missed by over 1 eV, and the worst by 3.9 eV. Sorted afterwards, those with a face that is said to be made neutral by a partly filled plane, or with a warning of a field, did no better than predicting no change, and those with a gap of over 6 eV were about 1.2 eV off. The work and the dipole are unchecked. About a fifth of the library was added after this comparison: most of its magnets, ordered alloys and semimetals, every crystal of over 24 atoms, and those with Pr, Nd or a noble gas.", "properties": {"valence offset": {"bar": "missed, with a mean error in a change of 0.92 eV, against a bar of 0.35 and 1.76 for predicting no change", "least_change_taken_as_resolved": "0.95 eV"}, "conduction offset": {"bar": "missed, with a mean error in a change of 0.70 eV, against a bar of 0.35 and 1.42 for predicting no change", "least_change_taken_as_resolved": "0.95 eV"}}}, "known_limit": "Our DFT code often warns that a k-mesh, which is shifted off Γ, lacks the crystal's symmetry. For 107 bulk crystals with that warning, the HSE06 gaps were within 0.1 eV of VASP's. Its effect on the slabs is untested.", "warnings": ["Only those faces of SrNb₂O₆ that have small cells were tried, so it may have one of lower energy.", "Nothing tests how far the two crystals would react in time, or whether this interface could be grown. Other faces, endings or oxygen contents can give very different values."], "substrate": {"formula": "GaSb", "space_group": "F-43m", "lattice_lengths_A": [6.11, 6.11, 6.11], "face": "(110)", "cells_in_the_ending": 1, "outer_planes_before_relaxing": "GaSb, GaSb at 2.2 Å", "on_the_relaxed_bare_face": "each element's outermost atom lies at a depth of 0.0 Å for Sb and 0.8 Å for Ga", "hse06_gap_eV": 0.61, "r2scan_rvv10_gap_without_spin_orbit_coupling_eV": 0.49, "spin_orbit_coupling_included": true, "bare_ionisation_energy_eV": 4.57, "bare_electron_affinity_eV": 3.95}, "film": {"formula": "SrNb2O6", "space_group": "P2_1/c", "lattice_lengths_A": [7.688, 5.586, 11.003], "face": "(010)", "cells_in_the_ending": 1, "outer_planes_before_relaxing": "O₂, O₃ at 0.4 Å, SrNb₂O at 1.0 Å, SrNb₂O at 1.4 Å", "on_the_relaxed_bare_face": "each element's outermost atom lies at a depth of 0.0 Å for O, 0.9 Å for Nb and 1.1 Å for Sr", "note": "The lattice lengths are the unstrained crystal's, and the bare levels the strained film's.", "hse06_gap_eV": 4.51, "r2scan_rvv10_gap_without_spin_orbit_coupling_eV": 3.51, "spin_orbit_coupling_included": true, "bare_ionisation_energy_eV": 7.86, "bare_electron_affinity_eV": 3.35}, "fit": "1 cell of SrNb₂O₆(010) on 3 of GaSb(110), with [100] along [1-1-2], in 79.2 Å² and 192 atoms; the film is strained by −2.6% and −3.9% in the plane and +3.5% along its normal", "values": {"valence_offset_eV": -3.94, "conduction_offset_eV": -0.04, "work_of_separation_J_per_m2": 0.4, "shortest_distance_across_A": 1.97, "interface_dipole_eV": -0.65, "alignment": "between types I and II, as the two conduction edges are nearly level"}, "standard_errors": {}, "definitions": {"valence_offset_eV": "The film's valence edge less the substrate's.", "conduction_offset_eV": "The film's conduction edge less the substrate's.", "work_of_separation_J_per_m2": "The energy to part the interface into two relaxed slabs, with the film still strained.", "shortest_distance_across_A": "The shortest distance between an atom of the substrate and one of the film.", "interface_dipole_eV": "How far joining raises the film's levels against the substrate's, from where a common vacuum level puts them."}, "search": ["the learned potential PET-MAD, with D3's dispersion, relaxed 32 placings, and has a work of separation of 0.41 J/m² for this one", "GaSb ends, before relaxing and in one cell of its face, in GaSb, GaSb at 2.2 Å", "SrNb₂O₆ ends, before relaxing and in one cell of its face, in O₂, O₃ at 0.4 Å, SrNb₂O at 1.0 Å, SrNb₂O at 1.4 Å"], "other_endings": [], "bonding": "shortest distance across 1.97 Å (O–Ga, the film's atom first); contacts within 1.17 times their covalent radii and 0.7 Å of both atoms' shortest: O–Ga 1.3 per nm² at 1.97 Å, O–Sb 1.3 per nm² at 2.08 Å, Nb–Ga 1.3 per nm² at 2.94 Å, Nb–Sb 1.3 per nm² at 3.41 Å, Sr–Sb 2.5 per nm² at 3.45–3.77 Å", "structure": {"cell_A": [[4.32, 6.11, 0.0], [-8.64, 6.11, 0.0], [0.0, 0.0, 57.6]], "symbols": "Ga Sb Ga Sb Ga Sb Ga Sb Ga Sb Ga Sb Ga Sb Ga Sb Ga Sb Ga Sb Ga Sb Ga Sb Ga Sb Ga Sb Ga Sb Ga Sb Ga Sb Ga Sb Ga Sb Ga Sb Ga Sb Ga Sb Ga Sb Ga Sb Ga Sb Ga Sb Ga Sb Ga Sb Ga Sb Ga Sb Ga Sb Ga Sb Ga Sb O O O O O Sr Nb O Nb Nb O Nb Sr O O O O O O O O O O Sr Nb O Nb Nb O Nb Sr O O O O O O O O O O Sr Nb O Nb Nb O Nb Sr O O O O O O O O O O Sr Nb O Nb Nb O Nb Sr O O O O O O O O O O Sr Nb O Nb Nb O Nb Sr O O O O O O O O O O Sr Nb O Nb Nb O Nb Sr O O O O O O O O O O Sr Nb O Nb Nb O Nb Sr O O O O O", "substrate_atoms": 66, "positions_from_the_learned_potential_A": [[-0.01, 6.57, 7.87], [-2.17, 7.85, 7.09], [-2.16, 9.14, 9.43], [-4.32, 4.57, 9.55], [-4.32, 6.12, 11.7], [-2.16, 7.66, 11.66], [-2.16, 9.16, 13.84], [-4.32, 10.69, 13.84], [-4.32, 6.11, 16.0], [-2.16, 7.64, 16.0], [-2.16, 9.16, 18.16], [-4.32, 10.69, 18.16], [-4.32, 6.11, 20.32], [-2.16, 7.64, 20.32], [-2.16, 9.16, 22.48], [-4.32, 10.69, 22.48], [-4.34, 6.06, 24.68], [-2.19, 7.62, 24.65], [-2.24, 9.13, 26.85], [-4.34, 10.72, 26.78], [-4.57, 5.92, 28.98], [-2.22, 7.28, 28.78], [-4.33, 6.57, 7.87], [-6.49, 7.85, 7.09], [-6.48, 9.14, 9.43], [-4.32, 10.68, 9.55], [0.0, 0.01, 11.7], [-6.48, 7.66, 11.66], [-6.48, 9.16, 13.84], [0.0, 4.58, 13.84], [0.0, 0.0, 16.0], [-6.48, 7.64, 16.0], [2.16, 3.05, 18.16], [0.0, 4.58, 18.16], [0.0, 0.0, 20.32], [-6.48, 7.64, 20.32], [-6.48, 9.16, 22.48], [0.0, 4.58, 22.48], [0.01, 0.02, 24.61], [-6.47, 7.64, 24.61], [2.16, 3.06, 26.74], [0.05, 4.67, 26.84], [0.06, 0.53, 28.44], [-6.38, 7.86, 28.99], [-0.01, 0.46, 7.87], [-2.17, 1.74, 7.09], [-2.16, 3.03, 9.43], [0.0, 4.57, 9.55], [0.0, 6.12, 11.7], [-2.16, 1.55, 11.66], [-2.16, 3.05, 13.84], [-4.32, 4.58, 13.84], [0.0, 6.11, 16.0], [2.16, 7.64, 16.0], [-2.16, 3.05, 18.16], [-4.32, 4.58, 18.16], [0.0, 6.11, 20.32], [2.16, 7.64, 20.32], [-2.16, 3.05, 22.48], [-4.32, 4.58, 22.48], [0.01, 6.13, 24.65], [-2.14, 1.55, 24.66], [-2.07, 3.07, 26.85], [-4.35, 4.45, 26.8], [0.27, 5.95, 29.2], [-2.11, 1.77, 29.13], [-4.19, 4.59, 50.51], [-2.18, 7.44, 50.51], [-2.65, 10.22, 50.29], [-1.78, 2.72, 49.94], [0.39, 5.79, 49.94], [3.08, 6.17, 49.35], [-5.79, 5.52, 49.58], [-0.13, 8.44, 48.92], [-3.58, 8.64, 49.58], [-0.99, 6.76, 49.25], [-4.94, 7.26, 50.0], [-3.16, 3.7, 49.25], [0.43, 3.46, 48.91], [-4.9, 9.81, 48.79], [-7.34, 6.36, 48.79], [-2.14, 5.27, 48.64], [-2.78, 8.13, 48.03], [-5.04, 4.93, 48.03], [-0.66, 1.58, 47.61], [1.84, 5.12, 47.61], [-6.62, 8.44, 47.33], [-2.94, 3.3, 47.09], [-0.54, 6.69, 47.09], [-3.45, 6.2, 46.57], [-7.49, 6.84, 46.67], [-0.34, 4.01, 46.51], [-5.4, 9.8, 46.67], [0.69, 5.62, 46.2], [-4.16, 11.29, 46.56], [-1.52, 2.49, 46.2], [-1.04, 9.08, 46.34], [-4.33, 8.63, 45.66], [-6.04, 6.22, 45.66], [1.88, 7.02, 45.53], [2.17, 4.25, 45.21], [0.26, 1.56, 45.21], [-4.07, 4.7, 44.76], [-2.24, 7.29, 44.75], [-2.39, 10.03, 44.38], [-1.72, 3.17, 44.29], [0.0, 5.6, 44.28], [3.34, 5.98, 43.72], [-5.81, 5.5, 43.71], [0.04, 8.32, 43.67], [-3.6, 8.62, 43.71], [-1.08, 6.8, 43.33], [-4.73, 7.1, 43.37], [-3.2, 3.81, 43.33], [0.62, 3.33, 43.31], [-4.68, 9.82, 42.76], [-7.28, 6.13, 42.75], [-2.29, 5.39, 42.66], [-2.45, 8.12, 42.29], [-4.93, 4.61, 42.29], [-0.61, 1.55, 41.86], [1.88, 5.07, 41.86], [-6.61, 8.44, 41.5], [-2.96, 3.08, 41.4], [-0.36, 6.77, 41.39], [-3.7, 6.38, 40.83], [-7.51, 6.88, 40.82], [-0.41, 4.04, 40.77], [-5.39, 9.86, 40.82], [0.72, 5.56, 40.44], [-4.27, 11.38, 40.48], [-1.49, 2.44, 40.43], [-0.98, 9.04, 40.42], [-4.32, 8.65, 39.87], [-6.04, 6.23, 39.86], [1.93, 6.98, 39.76], [2.08, 4.24, 39.4], [0.25, 1.64, 39.39], [-4.07, 4.7, 38.97], [-2.24, 7.29, 38.97], [-2.39, 10.03, 38.6], [-1.72, 3.17, 38.51], [0.0, 5.6, 38.49], [3.34, 5.98, 37.94], [-5.81, 5.5, 37.93], [0.04, 8.32, 37.89], [-3.6, 8.62, 37.93], [-1.08, 6.8, 37.55], [-4.73, 7.1, 37.59], [-3.2, 3.81, 37.55], [0.62, 3.33, 37.53], [-4.68, 9.82, 36.98], [-7.28, 6.13, 36.97], [-2.29, 5.39, 36.88], [-2.45, 8.12, 36.51], [-4.93, 4.61, 36.5], [-0.61, 1.57, 36.07], [1.87, 5.06, 36.08], [-6.56, 8.4, 35.69], [-2.98, 3.1, 35.58], [-0.36, 6.79, 35.59], [-3.65, 6.35, 35.02], [-7.49, 6.8, 35.05], [-0.46, 4.08, 34.93], [-5.37, 9.8, 35.06], [0.73, 5.58, 34.68], [-4.29, 11.38, 34.67], [-1.48, 2.46, 34.67], [-1.08, 9.1, 34.69], [-4.19, 8.69, 34.11], [-6.03, 6.09, 34.1], [1.89, 7.0, 33.98], [2.1, 4.2, 33.66], [0.27, 1.64, 33.65], [-3.99, 4.54, 33.14], [-2.07, 7.23, 33.16], [-2.28, 9.97, 32.65], [-1.66, 3.05, 32.61], [0.12, 5.53, 32.65], [3.3, 6.0, 32.26], [-5.86, 5.56, 32.09], [0.15, 8.21, 31.59], [-3.68, 8.7, 32.09], [-1.04, 6.67, 31.74], [-4.7, 7.1, 32.04], [-3.15, 3.76, 31.72], [0.86, 3.14, 31.83], [-4.9, 9.83, 31.43], [-7.36, 6.34, 31.46], [-2.14, 5.23, 31.01], [-2.48, 8.07, 30.64], [-4.81, 4.83, 30.55]], "relaxed_positions_A": [[-0.01, 6.57, 7.87], [-2.17, 7.85, 7.09], [-2.16, 9.14, 9.43], [-4.32, 4.57, 9.55], [-4.32, 6.12, 11.7], [-2.16, 7.66, 11.66], [-2.16, 9.16, 13.84], [-4.32, 10.69, 13.84], [-4.32, 6.11, 16.0], [-2.16, 7.64, 16.0], [-2.16, 9.16, 18.16], [-4.32, 10.69, 18.16], [-4.32, 6.11, 20.32], [-2.16, 7.64, 20.32], [-2.16, 9.16, 22.48], [-4.32, 10.69, 22.48], [-4.32, 6.06, 24.67], [-2.17, 7.61, 24.65], [-2.21, 9.11, 26.83], [-4.32, 10.71, 26.78], [-4.55, 5.92, 28.93], [-2.17, 7.23, 28.74], [-4.33, 6.57, 7.87], [-6.49, 7.85, 7.09], [-6.48, 9.14, 9.43], [-4.32, 10.68, 9.55], [0.0, 0.01, 11.7], [-6.48, 7.66, 11.66], [-6.48, 9.16, 13.84], [0.0, 4.58, 13.84], [0.0, 0.0, 16.0], [-6.48, 7.64, 16.0], [2.16, 3.05, 18.16], [0.0, 4.58, 18.16], [0.0, 0.0, 20.32], [-6.48, 7.64, 20.32], [-6.48, 9.16, 22.48], [0.0, 4.58, 22.48], [0.03, 0.02, 24.61], [-6.44, 7.64, 24.61], [2.16, 3.08, 26.73], [0.06, 4.7, 26.85], [0.11, 0.52, 28.45], [-6.35, 7.89, 28.99], [-0.01, 0.46, 7.87], [-2.17, 1.74, 7.09], [-2.16, 3.03, 9.43], [0.0, 4.57, 9.55], [0.0, 6.12, 11.7], [-2.16, 1.55, 11.66], [-2.16, 3.05, 13.84], [-4.32, 4.58, 13.84], [0.0, 6.11, 16.0], [2.16, 7.64, 16.0], [-2.16, 3.05, 18.16], [-4.32, 4.58, 18.16], [0.0, 6.11, 20.32], [2.16, 7.64, 20.32], [-2.16, 3.05, 22.48], [-4.32, 4.58, 22.48], [0.04, 6.13, 24.64], [-2.12, 1.55, 24.65], [-2.03, 3.08, 26.82], [-4.33, 4.43, 26.78], [0.37, 5.91, 29.27], [-2.06, 1.79, 29.13], [-4.24, 4.58, 50.49], [-2.23, 7.42, 50.49], [-2.7, 10.2, 50.28], [-1.83, 2.71, 49.92], [0.34, 5.78, 49.92], [3.03, 6.16, 49.33], [-5.83, 5.51, 49.56], [-0.18, 8.43, 48.9], [-3.63, 8.62, 49.56], [-1.04, 6.75, 49.23], [-4.99, 7.24, 49.99], [-3.2, 3.69, 49.24], [0.39, 3.44, 48.9], [-4.94, 9.8, 48.77], [-7.38, 6.35, 48.77], [-2.18, 5.26, 48.62], [-2.82, 8.12, 48.02], [-5.09, 4.91, 48.02], [-0.71, 1.57, 47.59], [1.79, 5.1, 47.59], [-6.67, 8.43, 47.31], [-2.98, 3.29, 47.07], [-0.59, 6.67, 47.07], [-3.49, 6.19, 46.56], [-7.54, 6.82, 46.65], [-0.39, 3.99, 46.49], [-5.44, 9.79, 46.65], [0.65, 5.61, 46.18], [-4.21, 11.27, 46.54], [-1.57, 2.48, 46.18], [-1.08, 9.07, 46.33], [-4.38, 8.62, 45.64], [-6.09, 6.21, 45.64], [1.84, 7.0, 45.51], [2.12, 4.23, 45.19], [0.22, 1.54, 45.19], [-4.12, 4.69, 44.74], [-2.28, 7.28, 44.74], [-2.43, 10.01, 44.37], [-1.76, 3.15, 44.27], [-0.04, 5.58, 44.26], [3.29, 5.97, 43.7], [-5.86, 5.48, 43.69], [-0.0, 8.31, 43.65], [-3.65, 8.61, 43.69], [-1.13, 6.78, 43.31], [-4.77, 7.08, 43.35], [-3.24, 3.8, 43.31], [0.57, 3.31, 43.29], [-4.73, 9.81, 42.74], [-7.33, 6.12, 42.73], [-2.34, 5.37, 42.64], [-2.49, 8.11, 42.27], [-4.97, 4.6, 42.27], [-0.65, 1.54, 41.84], [1.83, 5.06, 41.84], [-6.66, 8.43, 41.48], [-3.01, 3.06, 41.38], [-0.41, 6.75, 41.37], [-3.75, 6.36, 40.82], [-7.56, 6.86, 40.8], [-0.45, 4.03, 40.76], [-5.44, 9.85, 40.8], [0.67, 5.55, 40.42], [-4.32, 11.36, 40.46], [-1.54, 2.43, 40.42], [-1.03, 9.02, 40.41], [-4.37, 8.63, 39.85], [-6.09, 6.22, 39.84], [1.88, 6.96, 39.74], [2.04, 4.22, 39.38], [0.2, 1.63, 39.37], [-4.12, 4.69, 38.96], [-2.28, 7.28, 38.95], [-2.43, 10.01, 38.59], [-1.76, 3.15, 38.49], [-0.04, 5.58, 38.48], [3.29, 5.97, 37.92], [-5.86, 5.48, 37.91], [-0.0, 8.31, 37.87], [-3.65, 8.61, 37.91], [-1.13, 6.78, 37.53], [-4.77, 7.08, 37.57], [-3.24, 3.8, 37.53], [0.57, 3.31, 37.51], [-4.73, 9.81, 36.96], [-7.33, 6.12, 36.95], [-2.34, 5.37, 36.86], [-2.49, 8.11, 36.49], [-4.97, 4.6, 36.49], [-0.65, 1.55, 36.06], [1.83, 5.04, 36.07], [-6.6, 8.38, 35.69], [-3.02, 3.07, 35.59], [-0.4, 6.78, 35.6], [-3.69, 6.33, 34.94], [-7.54, 6.81, 35.02], [-0.52, 4.08, 35.0], [-5.43, 9.8, 35.03], [0.68, 5.57, 34.66], [-4.35, 11.37, 34.66], [-1.53, 2.46, 34.64], [-1.13, 9.08, 34.66], [-4.23, 8.7, 34.12], [-6.09, 6.06, 34.11], [1.84, 6.99, 33.97], [2.03, 4.2, 33.63], [0.21, 1.65, 33.63], [-4.05, 4.5, 33.11], [-2.11, 7.25, 33.15], [-2.33, 9.97, 32.66], [-1.73, 3.08, 32.66], [0.01, 5.51, 32.71], [3.26, 5.98, 32.23], [-5.89, 5.54, 32.06], [0.12, 8.18, 31.54], [-3.69, 8.67, 32.07], [-1.09, 6.65, 31.71], [-4.71, 7.06, 32.12], [-3.2, 3.74, 31.68], [0.77, 3.17, 31.76], [-4.92, 9.8, 31.44], [-7.39, 6.32, 31.45], [-2.16, 5.19, 30.97], [-2.51, 8.03, 30.63], [-4.83, 4.82, 30.54]], "largest_force_eV_per_A": 0.05}, "run_times": ["structure search with the learned potential PET-MAD and D3 (192 atoms): 551 s on 16 vCPUs (Intel Xeon).", "r²SCAN+rVV10 potentials and edges of a bulk crystal in our DFT code, 2 runs (2 to 36 atoms): 4 to 17 s each on 16 vCPUs (AMD EPYC).", "HSE06 band edges of a bulk crystal in our DFT code (2 atoms): 8 s on 16 vCPUs (AMD EPYC).", "HSE06 band edges of a bulk crystal in our DFT code (36 atoms): 12 s on 60 vCPUs (AMD EPYC).", "r²SCAN+rVV10 relaxation of a slab in our DFT code, 3 runs (66 to 192 atoms): 130 to 1,387 s each on 16 vCPUs (Intel Xeon).", "r²SCAN+rVV10 single point of a slab in our DFT code, 3 runs (66 to 192 atoms): 47 to 423 s each on 16 vCPUs (AMD EPYC, Intel Xeon)."]}